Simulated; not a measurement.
{"formula": "Sr3NbAs3O", "space_group": "Pnma", "property": "Bader charges", "method": {"name": "r²SCAN+rVV10, with Bader's analysis of the density", "program": "our DFT code", "known_error": "In our tests on over 100 crystals, our DFT code's and VASP's mean charges of an element differed by 0.01 e in the median, and by about 0.3 e at most, in perchlorates, where our DFT code's match a calculation with all the electrons."}, "notes": ["A Bader charge is not an oxidation state: in a salt it's usually smaller, and in an alloy it also counts how the atoms share the space.", "Our own script averages the atoms' charges, and gives any maximum of the density on a bond between two like atoms of a non-metal or metalloid to those atoms.", "The remaining notes are on the crystal's structure and ground state.", "The gap in r²SCAN+rVV10 is typically 20 to 30% too narrow, by our tests."], "structure": {"cell": {"a": 6.394, "b": 10.693, "c": 12.931}, "sites": [["Sr", "4c", 0.2314, 0.25, 0.1282], ["Sr", "8d", 0.2472, 0.5438, 0.3718], ["Nb", "4c", 0.1572, 0.25, 0.5491], ["As", "4c", 0.2358, 0.25, 0.3642], ["As", "8d", 0.2379, 0.5477, 0.1236], ["O", "4c", 0.3631, 0.25, 0.9453]], "relaxed_in": "r²SCAN+rVV10", "starting_structure": "a guess, made by putting other elements into another crystal's structure, and relaxing or resizing it with learned potentials"}, "values": {"mean_charges_e": {"Sr": 1.48, "Nb": 1.64, "As": -1.59, "O": -1.31}, "mean_basin_volumes_Å3": {"Sr": 20.1, "Nb": 16.6, "As": 42.2, "O": 17.4}}, "ground_state": {"method": "r²SCAN+rVV10", "program": "our DFT code", "energy_above_hull_meV_per_atom": 0, "magnetic_order": "none"}, "run_times": {"this_property": ["Our DFT code, r²SCAN+rVV10 single point with Bader charges (32 atoms, 54 k-points): 40 s on 16 vCPUs (AMD EPYC)."]}}